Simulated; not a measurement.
{"formula": "WNi2Pt", "space_group": "Pnma", "property": "Bader charges", "method": {"name": "r²SCAN, with Bader's analysis of the density", "program": "our DFT code", "known_error": "In our tests on over 100 crystals, our DFT code's and VASP's mean charges of an element differed by 0.01 e in the median, and by about 0.3 e at most, in perchlorates, where our DFT code's match a calculation with all the electrons."}, "notes": ["A Bader charge is not an oxidation state: in a salt it's usually smaller, and in an alloy it also counts how the atoms share the space.", "Our own script averages the atoms' charges, and gives any maximum of the density on a bond between two like atoms of a non-metal or metalloid to those atoms.", "Electrons between the atoms, as in an electride, count as an atom's unless the density has a maximum there.", "The values leave out spin–orbit coupling."], "structure": {"cell": {"a": 9.242, "b": 4.312, "c": 5.161}, "sites": [["W", "4c", 0.0745, 0.25, 0.2347], ["Ni", "4c", 0.0769, 0.25, 0.7545], ["Ni", "4c", 0.3345, 0.25, 0.4985], ["Pt", "4c", 0.3298, 0.25, 0.9957]], "relaxed_in": "r²SCAN", "starting_structure": "a guess, made by putting other elements into another crystal's structure, and relaxing or resizing it with learned potentials"}, "values": {"mean_charges_e": {"W": 1.1, "Ni": -0.08, "Pt": -0.94}, "mean_basin_volumes_Å3": {"W": 13.0, "Ni": 10.6, "Pt": 17.2}}, "ground_state": {"method": "r²SCAN", "program": "our DFT code", "energy_above_hull_meV_per_atom": 0, "magnetic_order": "none"}, "run_times": {"this_property": ["Our DFT code, r²SCAN single point with Bader charges (16 atoms, 432 k-points): 29 s on 16 vCPUs (AMD EPYC)."]}}